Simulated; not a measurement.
{"property": "how strain changes a point defect's energies", "host": "zinc-blende GaP", "formula": "GaP", "defect": "Sn on a site of P", "symbol": "Sn_P", "method": "Plane-wave PAW DFT, in a supercell of 256 sites with one k-point away from Γ, Gaussian smearing of 0.01 eV and no symmetry, at 0 K and without vibrations, dispersion or spin–orbit coupling. Each charge starts from its own lowest site, structure and spin, which a search of many sites, rebonded shapes and random moves had found in r²SCAN and HSE06, without strain. Other low shapes or spins were tried again here, and any that came lower was taken. HSE06 relaxed the atoms to 0.005 eV/Å without strain, and to 0.01 at each strain of the series. DD-r²SCAN and r²SCAN each moved the atoms again, without strain. Each method has its own lattice and elastic constants, and its cutoff's middle is 390 eV in HSE06, 450 eV in DD-r²SCAN and 450 eV in r²SCAN. DD-r²SCAN is a dielectric-dependent global hybrid on r²SCAN, whose 10.7% of exact exchange is the inverse of r²SCAN's optical permittivity. G₀W₀ gives only the slope of the host's gap, on r²SCAN's orbitals and lattice and among 6×6×6 k-points. Each relaxed cell was searched for lower electronic states, with an open shell's net spin held. A strained one starts from the unstrained structure and magnetic order, so another form may come lower under strain. Dipoles come from the stress less the perfect supercell's, averaged over the defect's own symmetry. Charged formation energies have Kumagai and Oba's correction, with r²SCAN's static permittivity and its slope in the strain. Their dipoles take the band edge's own slope, in place of the program's estimated offset.", "known_error": "Against measurements, and as a share of their mean size, HSE06 missed the volumes of 12 dopants in Si, Ge, GaAs and diamond by 20% on average, the pressure shifts of 16 levels in Si, Ge, GaAs and InP by 19%, and the traceless dipoles of 6 defects in Si and diamond by 26%, with every clear sign right. Most of those levels' shifts are largely the band's own. No other host was checked, and so no oxide or nitride.", "definitions": "Strain and stress are positive in tension. The conventional cell's a lies along x and its b in the plane of x and y, and tensors are listed as xx, yy, zz, yz, xz and xy. The elastic dipole is minus the formation energy's slope in the strain, with the atoms' chemical potentials fixed. The relaxation volume is that energy's slope in the pressure, where 1 Å³ is 6.24 meV/GPa. It's the crystal's change of volume at a fixed number of sites. An atom's listed neighbours are only its nearest, and may leave out bonds that are over about a tenth longer. A charged defect's values depend on where its electrons go, and have the Fermi level tied to the valence band's top unless they name the conduction band. Where a strain splits either edge, dipoles and slopes take its mean, while the series takes the highest valence state and the lowest conduction one. Under biaxial strain the crystal is a film on the named plane with a free face, and under uniaxial stress a bar along the named direction with free sides, both by linear elasticity. Slopes are for the printed orientation under each equivalent plane or direction. The series takes at each sign the one that lowers the energy most, as if the defect could turn. Each charge is oriented and turned by itself, so the difference of two charges' printed slopes needn't be a level's.", "notes": ["At the charge +1: Another spin lay close in the search, so the spin is uncertain."], "host_crystal": {"space_group": "F-43m", "a_b_c_Å": {"HSE06": [5.465, 5.465, 5.465], "DD-r²SCAN": [5.444, 5.444, 5.444], "r²SCAN": [5.452, 5.452, 5.452]}, "volume_per_atom_Å3": {"HSE06": 20.4, "DD-r²SCAN": 20.17, "r²SCAN": 20.26}, "bulk_modulus_GPa": {"HSE06": 88, "DD-r²SCAN": 91, "r²SCAN": 88}, "elastic_constants_in_HSE06_GPa": {"C11": 142, "C12": 61, "C44": 72}, "band_gap_eV": {"HSE06": 2.27, "DD-r²SCAN": 2.35, "r²SCAN": 1.85}, "gap_under_pressure_meV_per_GPa": {"HSE06": -20.1, "DD-r²SCAN": -17.8, "r²SCAN": -19.1, "G₀W₀": -13.3}, "dipole_to_add_per_unit_charge_for_the_conduction_band_in_HSE06_eV": [-1.8, -1.8, -1.8, 0.0, 0.0, 0.0]}, "states": [{"charge": 1, "net_spin_μB": 2, "structure_in_HSE06": {"point_group_within_0.04_Å": "3m", "in_words": "One Sn has 4 Ga at 2.54 to 2.66 Å, and lies on a site of P, which in the perfect crystal has 4 neighbours at a mean 2.37 Å. The largest moments, in μB, are 0.57 on Sn, 0.14 on Ga, 0.14 on Ga and 0.14 on Ga.", "nearest_atoms_Å": ["Sn 0.00 0.00 0.00", "Ga -1.46 -1.46 1.46", "Ga -1.45 1.58 -1.58", "Ga 1.58 -1.45 -1.58", "Ga 1.58 1.58 1.45"]}, "Bader_charges_and_volumes_in_HSE06": "Sn -0.06 e and 30.6 Å³; the perfect host's Ga +0.97 e and 14.6 Å³; the perfect host's P -0.97 e and 26.2 Å³", "elastic_dipole_eV": {"HSE06": [9.3, 9.3, 9.3, -2.3, -2.3, 2.3], "DD-r²SCAN": [9.3, 9.3, 9.3, -2.3, -2.3, 2.3], "r²SCAN": [9.0, 9.0, 9.0, -2.3, -2.3, 2.3]}, "relaxation_volume_Å3": {"HSE06": 16.9, "DD-r²SCAN": 16.4, "r²SCAN": 16.4}, "relaxation_volume_with_the_Fermi_level_at_the_conduction_band_Å3": {"HSE06": 13.7, "DD-r²SCAN": 13.5, "r²SCAN": 13.3}, "slopes_of_the_formation_energy": {"meV_per_%_of_biaxial_strain": {"(0 0 1), (0 1 0), (1 0 0)": {"HSE06": -106, "DD-r²SCAN": -106, "r²SCAN": -103}}, "meV_per_%_of_strain_under_uniaxial_stress": {"[1 1 0], [1 0 -1], [0 1 -1]": {"HSE06": -75, "DD-r²SCAN": -76, "r²SCAN": -74}, "[1 -1 0], [0 1 1], [1 0 1]": {"HSE06": -29, "DD-r²SCAN": -28, "r²SCAN": -28}}}}, {"charge": 0, "net_spin_μB": 1, "structure_in_HSE06": {"point_group_within_0.04_Å": "3m", "in_words": "One Sn has 3 Ga at 2.53 to 2.54 Å and 1 Ga at 2.69 Å, and lies on a site of P, which in the perfect crystal has 4 neighbours at a mean 2.37 Å. The largest moments, in μB, are 0.29 on Sn and 0.17 on Ga.", "nearest_atoms_Å": ["Sn 0.00 0.00 0.00", "Ga 1.41 -1.41 -1.56", "Ga -1.55 -1.41 1.41", "Ga 1.41 1.56 1.41", "Ga -1.55 1.55 -1.55"]}, "Bader_charges_and_volumes_in_HSE06": "Sn -0.13 e and 29.9 Å³", "elastic_dipole_eV": {"HSE06": [8.7, 8.7, 8.7, 2.0, -2.0, 2.0], "DD-r²SCAN": [8.8, 8.8, 8.8, 2.1, -2.1, 2.1], "r²SCAN": [8.5, 8.5, 8.5, 2.1, -2.1, 2.1]}, "relaxation_volume_Å3": {"HSE06": 15.8, "DD-r²SCAN": 15.5, "r²SCAN": 15.6}, "slopes_of_the_formation_energy": {"meV_per_%_of_biaxial_strain": {"(0 0 1), (0 1 0), (1 0 0)": {"HSE06": -99, "DD-r²SCAN": -100, "r²SCAN": -98}}, "meV_per_%_of_strain_under_uniaxial_stress": {"[1 1 0], [1 0 -1], [0 1 1]": {"HSE06": -69, "DD-r²SCAN": -71, "r²SCAN": -70}, "[1 -1 0], [0 1 -1], [1 0 1]": {"HSE06": -28, "DD-r²SCAN": -27, "r²SCAN": -26}}}}, {"charge": -1, "net_spin_μB": 0, "structure_in_HSE06": {"point_group_within_0.04_Å": "-43m", "in_words": "One Sn has 4 Ga at 2.51 Å, and lies on a site of P, which in the perfect crystal has 4 neighbours at a mean 2.37 Å.", "nearest_atoms_Å": ["Sn 0.00 0.00 0.00", "Ga -1.45 -1.45 1.45", "Ga -1.45 1.45 -1.45", "Ga 1.45 1.45 1.45", "Ga 1.45 -1.45 -1.45"]}, "Bader_charges_and_volumes_in_HSE06": "Sn -0.18 e and 29.0 Å³", "elastic_dipole_eV": {"HSE06": [8.5, 8.5, 8.5, 0.0, 0.0, 0.0], "DD-r²SCAN": [8.7, 8.7, 8.7, 0.0, 0.0, 0.0], "r²SCAN": [8.4, 8.4, 8.4, 0.0, 0.0, 0.0]}, "relaxation_volume_Å3": {"HSE06": 15.6, "DD-r²SCAN": 15.3, "r²SCAN": 15.4}, "relaxation_volume_with_the_Fermi_level_at_the_conduction_band_Å3": {"HSE06": 18.8, "DD-r²SCAN": 18.2, "r²SCAN": 18.5}, "slopes_of_the_formation_energy": {"meV_per_%_of_biaxial_strain": {"(0 0 1), (0 1 0), (1 0 0)": {"HSE06": -97, "DD-r²SCAN": -99, "r²SCAN": -97}}, "meV_per_%_of_strain_under_uniaxial_stress": {"[1 1 0], [1 -1 0], [1 0 -1], [0 1 1], [0 1 -1], [1 0 1]": {"HSE06": -48, "DD-r²SCAN": -49, "r²SCAN": -48}}}}], "levels": [{"transition": "(+1/0)", "above_the_valence_band_eV": {"HSE06": 0.2, "DD-r²SCAN": 0.23, "r²SCAN": 0.04}, "growth_of_its_distance_from_the_valence_band_meV_per_GPa": {"HSE06": -7, "DD-r²SCAN": -6, "r²SCAN": -5}, "growth_of_its_distance_from_the_conduction_band_meV_per_GPa": {"HSE06": -13, "DD-r²SCAN": -12, "r²SCAN": -14}}, {"transition": "(0/-1)", "above_the_valence_band_eV": {"HSE06": 0.54, "DD-r²SCAN": 0.58, "r²SCAN": 0.35}, "growth_of_its_distance_from_the_valence_band_meV_per_GPa": {"HSE06": -2, "DD-r²SCAN": -1, "r²SCAN": -1}, "growth_of_its_distance_from_the_conduction_band_meV_per_GPa": {"HSE06": -18, "DD-r²SCAN": -17, "r²SCAN": -18}}], "agreement_of_the_methods": "Each of the defect's volumes and slopes has 3 methods. Of the 16 that aren't close to zero, they agree on every sign, and their range is a median 3% of the largest size. They agree on the order of the charges' volumes.", "series_in_HSE06": {"hydrostatic_pressure": {"volume_change_%": [-1.5, 0.0, 1.5], "pressure_GPa": [1.36, 0.0, -1.27], "band_gap_eV": [2.246, 2.271, 2.295], "charge_+1": {"change_in_formation_energy_meV": [139, 0, -136], "the_same_at_the_conduction_band_meV": [114, 0, -112], "mean_distance_from_Sn_to_its_4_nearest_Ga_Å": [2.616, 2.63, 2.644]}, "charge_0": {"change_in_formation_energy_meV": [131, 0, -129], "mean_distance_from_Sn_to_its_4_nearest_Ga_Å": [2.56, 2.572, 2.584]}, "charge_-1": {"change_in_formation_energy_meV": [130, 0, -128], "mean_distance_from_Sn_to_its_4_nearest_Ga_Å": [2.501, 2.511, 2.521]}, "(+1/0)_above_the_valence_band_eV": [0.192, 0.2, 0.208], "(0/-1)_above_the_valence_band_eV": [0.543, 0.544, 0.545]}, "biaxial_strain_on_(0 0 1)_unless_another_is_named": {"strain_%": [-2.0, -1.0, 0.0, 1.0, 2.0], "stress_GPa": [-3.21, -1.55, 0.0, 1.46, 2.82], "volume_change_per_unit_strain": 1.14, "band_gap_eV": [2.046, 2.16, 2.271, 2.114, 1.959], "rise_of_the_valence_top_beyond_its_mean_slope_meV": [81, 38, 0, 71, 139], "what_spin–orbit_coupling_would_add_to_that_rise_meV": [0, 0, 0, -18, -24], "charge_+1": {"change_in_formation_energy_meV": [172, 109, 0, -59, -129], "the_same_at_the_conduction_band_meV": [-53, -2, 0, -216, -441], "mean_distance_from_Sn_to_its_4_nearest_Ga_Å": [2.6, 2.613, 2.63, 2.642, 2.653]}, "charge_0": {"change_in_formation_energy_meV": [135, 79, 0, -113, -247], "mean_distance_from_Sn_to_its_4_nearest_Ga_Å": [2.55, 2.559, 2.572, 2.579, 2.582]}, "charge_-1": {"change_in_formation_energy_meV": [114, 59, 0, -169, -334], "mean_distance_from_Sn_to_its_4_nearest_Ga_Å": [2.497, 2.504, 2.511, 2.519, 2.527]}, "(+1/0)_above_the_valence_band_eV": [0.164, 0.171, 0.2, 0.147, 0.082], "(0/-1)_above_the_valence_band_eV": [0.523, 0.524, 0.544, 0.488, 0.457]}, "uniaxial_stress_along_[1 1 0]_unless_another_is_named": {"strain_%": [-1.0, 0.0, 1.0], "stress_GPa": [-1.5, 0.0, 1.44], "volume_change_per_unit_strain": 0.56, "band_gap_eV": [2.175, 2.271, 2.183], "rise_of_the_valence_top_beyond_its_mean_slope_meV": [60, 0, 34], "what_spin–orbit_coupling_would_add_to_that_rise_meV": [-17, 0, -6], "charge_+1": {"direction": ["[1 -1 0]", null, "[1 1 0]"], "change_in_formation_energy_meV": [84, 0, -57], "the_same_at_the_conduction_band_meV": [-12, 0, -145], "mean_distance_from_Sn_to_its_4_nearest_Ga_Å": [2.625, 2.63, 2.636]}, "charge_0": {"direction": ["[1 -1 0]", null, "[1 1 0]"], "change_in_formation_energy_meV": [10, 0, -68], "mean_distance_from_Sn_to_its_4_nearest_Ga_Å": [2.563, 2.572, 2.576]}, "charge_-1": {"change_in_formation_energy_meV": [-12, 0, -82], "mean_distance_from_Sn_to_its_4_nearest_Ga_Å": [2.508, 2.511, 2.515]}, "(+1/0)_above_the_valence_band_eV": [0.125, 0.2, 0.188], "(0/-1)_above_the_valence_band_eV": [0.522, 0.544, 0.531]}}, "run_times": ["r²SCAN relaxation and search for lower states of the perfect supercell, in the DFT code (256 atoms): 176 s on 32 vCPUs (AMD EPYC).", "r²SCAN relaxation, in the DFT code, 2 runs (256 atoms): 609 to 696 s each on 16 vCPUs (AMD EPYC 9755, Intel Xeon).", "HSE06 relaxation and search for lower states of the perfect supercell, in the DFT code (256 atoms): 56 s on one H200.", "HSE06 relaxation, in the DFT code, 2 runs (256 atoms): 21 to 31 s each on one H100.", "HSE06 relaxation and search for lower states, in the DFT code, 4 runs (256 atoms): 63 to 138 s each on one H100.", "HSE06 relaxations and searches for lower states under strain of the perfect supercell, in the DFT code, 3 runs (256 atoms): 96 to 100 s each on one H200.", "HSE06 relaxations and searches for lower states under strain of the perfect supercell, in the DFT code (256 atoms): 179 s on one H100.", "HSE06 relaxations and searches for lower states under strain, in the DFT code, 3 runs (256 atoms): 401 to 556 s each on one H100.", "DD-r²SCAN relaxation and search for lower states of the perfect supercell, in the DFT code (256 atoms): 72 s on one H100.", "DD-r²SCAN relaxation and search for lower states, in the DFT code, 3 runs (256 atoms): 76 to 93 s each on one H100.", "r²SCAN relaxation and search for lower states, in the DFT code, 3 runs (256 atoms): 239 to 568 s each on 32 vCPUs (AMD EPYC 9755)."]}